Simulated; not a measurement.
{"formula": "Rb2NaCmF6", "space_group": "I4/m", "property": "effective masses", "method": {"name": "r²SCAN without spin–orbit coupling or phonons, as the bare bands' conductivity masses, averaged over each edge's carriers at 300 K", "program": "The DFT code and BoltzTraP2 26.3.1"}, "notes": ["A carrier's mass is the harmonic mean over directions.", "The distance to the next band is the least at one k-point, among the states within 0.1 eV of the edge.", "A density-of-states mass is that of one band with both spins which would hold as many carriers.", "The moments are held in their order, which a real crystal may have lost at 300 K. Another order, even of nearly the same energy, can halve or double a heavy mass.", "Values are capped at 50 mₑ. A heavier mass is only rough, and the interpolation's noise can make it far too light.", "In reality an actinide's 5f bands are much changed by spin–orbit coupling and by correlation, which are left out, so the figures for any edge that is made of them are only a rough guide.", "The remaining notes are on the crystal's structure and ground state.", "Nearly all the compounds of Cm from which the hull is built are copies of like elements' compounds, so a missing competing phase is likelier than usual.", "The gap of a halide in r²SCAN is typically 25 to 35% too narrow, by our tests.", "With spin–orbit coupling a gap in r²SCAN is usually too narrow, so it needn't be nearer the real one than the gap without.", "r²SCAN can choose the wrong magnetic order, or give one to a crystal that really has none."], "caution": "Some of these results are doubtful; see the notes after them.", "structure": {"cell": {"a": 6.299, "c": 9.123}, "sites": [["Rb", "4d", 0, 0.5, 0.25], ["Na", "2a", 0, 0, 0], ["Cm", "2b", 0, 0, 0.5], ["F", "4e", 0, 0, 0.2514], ["F", "8h", 0.2002, 0.3015, 0]], "relaxed_in": "r²SCAN", "starting_structure": "a guess, made by putting other elements into another crystal's structure, with its cell estimated from like compounds, by learned potentials and a fit to DFT's volumes"}, "values": {"electron_mass_mₑ": "over 50", "electron_masses_by_direction_mₑ": {"in the ab plane": "over 50", "along c": "over 50"}, "electron_density_of_states_mass_mₑ": 19, "effective_density_of_conduction_states_at_300_K_per_cm3": 2.1e+21, "conduction_bottom_at": "Γ", "distance_to_the_next_conduction_band_of_its_spin_eV": 0.15, "distance_to_the_conduction_bottom_of_the_other_spin_eV": 0.02, "hole_mass_mₑ": "over 50", "hole_masses_by_direction_mₑ": {"in the ab plane": "over 50", "along c": "over 50"}, "hole_density_of_states_mass_mₑ": 36, "effective_density_of_valence_states_at_300_K_per_cm3": 5.5e+21, "valence_top_at": "Γ", "distance_to_the_next_valence_band_of_its_spin_eV": 0.0, "distance_to_the_valence_top_of_the_other_spin_eV": 2.7}, "ground_state": {"method": "r²SCAN", "program": "dft", "energy_above_hull_meV_per_atom": 40, "magnetic_order": "ferromagnetic", "kind_of_order_is_decided_in_this_method": false}, "notes_on_the_results": {"notes": ["Electrons, whose edge lies at Γ: 200 mₑ in the ab plane and 230 along c, with a harmonic mean of 210. Their density-of-states mass, that of one band with both spins which would hold as many carriers as all their valleys do, is 18.9 mₑ. At the edge's own wavevector, the next band of its spin lies 1.86 eV higher. Among the states within 0.1 eV of the edge, that vertical distance falls to about 0.15 eV. The other spin's edge lies about 0.02 eV higher.", "Holes, whose edge lies at Γ: 100 mₑ in the ab plane and 68 along c, with a harmonic mean of 87. Their density-of-states mass, that of one band with both spins which would hold as many carriers as all their valleys do, is 36.3 mₑ. Two bands of one spin meet at the edge, to within 5 meV. The other spin's edge lies about 2.70 eV lower.", "The remaining notes are on the crystal's structure and ground state.", "The magnetic order is undecided, since the lowest states are too close to rank with confidence."], "on_the_method": {"known_error": "We have no test on magnets or on bands as narrow as its electrons' and holes', whose masses depend strongly on the functional, and whose real carriers often hop as small polarons."}}, "run_times": {"this_property": ["r²SCAN single point with band energies, 5 runs (10 atoms, 200 k-points, spin-polarised): from 9 s (bands at 48 k-points) to 27 s (bands at 320 k-points) on 16 vCPUs, summing to 1.7 min.", "BoltzTraP2, band interpolation and Boltzmann transport (10 atoms, 12 bands, 157 irreducible k-points): 10 s on 4 vCPUs (AMD EPYC).", "Together these used 28 vCPU-minutes."]}}